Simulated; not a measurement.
{"series": "Wet etching by H₂PO₄⁻, with 3 further water molecules: Si–NHSiH₃, with NH₂ or CH₃ on the centre", "what_changes": "the number of CH₃ groups on the centre", "about": "These values are gathered from the members' own records, and the series may have further members that aren't given here. A pair of members is compared in the methods that have both. The methods disagree on it if two put it in opposite orders, each by more than any stated margin, and it's otherwise too close to tell if one is within that margin. Signs are counted likewise. A percentage is null where the mean size is within the margin. Agreement between methods doesn't show that they're right.", "quantities": [{"quantity": "the free-energy barrier at 25 °C, in kJ/mol, as the largest rise from the separate reactants, their complex or an intermediate", "methods_and_checks": ["Each cluster is a free molecule, whose name gives the bond that breaks after a dash, or as atoms 1 and 2 of its SMILES, and one step's rate isn't a film's etch rate. The functionals' values are def2-TZVPD single points by PySCF 2.15.1, in SMD water unless another continuum is named, on B3LYP-D4's structures, which a learned potential proposed, and with B3LYP-D4's vibrations. Any CCSD(T) is Psi4 1.11's DLPNO, with MP2's correction to the basis limit and ωB97M-V's solvation. The separate reactants are the cluster alone, and the etchant with its waters, each at 1 mol/L but for water, which is pure. Every method's barrier is along the path whose top is the lowest found by ωB97M-V, though it may start from a minimum beside that path, and every method's highest free energy is on that same path, which needn't be the lowest by the other methods. These calculations missed their check against measurements. ωB97M-V's barriers are 13 kJ/mol (17%) off on average for molecules in water, and order 49 of 53 clearly different pairs rightly, but its differences are about as far off as the measured ones are large. Against films' etch rates it's 27 kJ/mol (30%) off for Si, Ge and their compounds, and 44 (54%) too low for metals' oxides. It orders only 24 of 35 clear pairs of films rightly, and wrongly makes nitride faster than silica in dilute HF, and Ge slower than Si in H₂O₂."]}, {"quantity": "the path's highest free energy above the separate reactants at 25 °C, in kJ/mol", "methods_and_checks": ["Each cluster is a free molecule, whose name gives the bond that breaks after a dash, or as atoms 1 and 2 of its SMILES, and one step's rate isn't a film's etch rate. The functionals' values are def2-TZVPD single points by PySCF 2.15.1, in SMD water unless another continuum is named, on B3LYP-D4's structures, which a learned potential proposed, and with B3LYP-D4's vibrations. Any CCSD(T) is Psi4 1.11's DLPNO, with MP2's correction to the basis limit and ωB97M-V's solvation. The separate reactants are the cluster alone, and the etchant with its waters, each at 1 mol/L but for water, which is pure. Every method's barrier is along the path whose top is the lowest found by ωB97M-V, though it may start from a minimum beside that path, and every method's highest free energy is on that same path, which needn't be the lowest by the other methods. These calculations missed their check against measurements. ωB97M-V's barriers are 13 kJ/mol (17%) off on average for molecules in water, and order 49 of 53 clearly different pairs rightly, but its differences are about as far off as the measured ones are large. Against films' etch rates it's 27 kJ/mol (30%) off for Si, Ge and their compounds, and 44 (54%) too low for metals' oxides. It orders only 24 of 35 clear pairs of films rightly, and wrongly makes nitride faster than silica in dilute HF, and Ge slower than Si in H₂O₂."], "members": [{"member": "Si(NH₂)₃–NHSiH₃", "ωB97M-V": 29.6, "PBE0-D3(BJ)": 28.6, "r²SCAN-D4": 25.6, "LC-ωPBE-D3(BJ)": 24.2}, {"member": "Si(CH₃)(NH₂)₂–NHSiH₃", "ωB97M-V": 27.0, "PBE0-D3(BJ)": 27.5, "r²SCAN-D4": 23.0, "LC-ωPBE-D3(BJ)": 23.2, "ωB97M-V in C-PCM": 35.9}, {"member": "Si(CH₃)₂(NH₂)–NHSiH₃", "ωB97M-V": 40.3, "PBE0-D3(BJ)": 43.1, "r²SCAN-D4": 39.0, "LC-ωPBE-D3(BJ)": 38.9, "ωB97M-V in C-PCM": 62.1}, {"member": "Si(CH₃)₃–NHSiH₃", "ωB97M-V": 84.7, "PBE0-D3(BJ)": 88.2, "r²SCAN-D4": 85.0, "LC-ωPBE-D3(BJ)": 83.5, "ωB97M-V in C-PCM": 115.2}]}]}